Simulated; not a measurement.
{"formula": "SrSc5Al3", "space_group": "P6_3/mcm", "property": "Bader charges", "method": {"name": "r²SCAN, with Bader's analysis of the density", "program": "our DFT code", "known_error": "In our tests on over 100 crystals, our DFT code's and VASP's mean charges of an element differed by 0.01 e in the median, and by about 0.3 e at most, in perchlorates, where our DFT code's match a calculation with all the electrons."}, "notes": ["A Bader charge is not an oxidation state: in a salt it's usually smaller, and in an alloy it also counts how the atoms share the space.", "Our own script averages the atoms' charges, and gives any maximum of the density on a bond between two like atoms of a non-metal or metalloid to those atoms.", "Electrons between the atoms, as in an electride, count as an atom's unless the density has a maximum there."], "caution": "The crystal's structure or ground state is in some doubt; see the notes after the results.", "structure": {"cell": {"a": 8.689, "c": 6.354}, "sites": [["Sc", "4d", "1/3", "2/3", 0], ["Sc", "6g", 0.3381, 0, 0.25], ["Sr", "2b", 0, 0, 0], ["Al", "6g", 0.6567, 0, 0.25]], "relaxed_in": "r²SCAN", "starting_structure": "a guess, made by putting other elements into a known structure and scaling its cell"}, "values": {"mean_charges_e": {"Sr": 1.01, "Sc": 1.2, "Al": -2.34}, "mean_basin_volumes_Å3": {"Sc": 15.0, "Sr": 19.2, "Al": 37.9}}, "ground_state": {"method": "r²SCAN", "program": "our DFT code", "energy_above_hull_meV_per_atom": 148, "magnetic_order": "ferromagnetic", "kind_of_order_is_decided_in_this_method": false}, "notes_on_the_results": {"notes": ["The remaining notes are on the crystal's structure and ground state.", "The magnetic order is undecided, since the lowest states are too close to rank with confidence. DFT often gives a metal weak moments that the real one lacks, so this one's may not be real."]}, "run_times": {"this_property": ["Our DFT code, r²SCAN single point with Bader charges (18 atoms, 288 k-points, spin-polarised): 78 s on 16 vCPUs (AMD EPYC)."]}}